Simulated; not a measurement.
{"series": "Ordered monolayers: R = biphenyl-4-yl; bare monoclinic ZrO₂(-111); 2.25 molecules per nm²", "what_changes": "the head", "about": "These values are gathered from the members' own records, and the series may have further members that aren't given here. A pair of members is compared in the methods that have both. The methods disagree on it if two put it in opposite orders, each by more than any stated margin, and it's otherwise too close to tell if one is within that margin. Signs are counted likewise. A percentage is null where the mean size is within the margin. Agreement between methods doesn't show that they're right.", "quantities": [{"quantity": "the energy of the equation, per molecule, in eV", "methods_and_checks": ["Plane-wave PAW DFT in VASP 6.6.1, at 0 K with no vibrations. rev-vdW-DF2 relaxed the structures, and r²SCAN+rVV10, optB88-vdW and BEEF-vdW are single points on those. These calculations missed our marks against measured monolayers, as their changes of work function are off by 69 to 87%, mostly too negative, and their energies are unchecked. A second, harder search of 55 random layers found a packing over 0.1 eV lower for 3 of them, by up to 0.3 eV (16%). It moved their changes of work function, which depend strongly on the packing, by about 0.14 eV (12%) on average, and by up to 1.6 eV."], "members": [{"member": "R–COOH → RCOO* + H*", "rev-vdW-DF2": -2.85, "r²SCAN+rVV10": -3.13, "optB88-vdW": -3.21, "BEEF-vdW": -2.42}, {"member": "R–PO(OH)₂ → RPO₃H* + H*", "note": "Protons moved as it relaxed. In each cell the molecules have given 2 to the face, where by the equation they give 1. The values are of the relaxed structure.", "rev-vdW-DF2": -3.64, "r²SCAN+rVV10": -4.08, "optB88-vdW": -3.87, "BEEF-vdW": -3.05}, {"member": "R–SH → RS* + H*", "rev-vdW-DF2": -2.23, "r²SCAN+rVV10": -2.5, "optB88-vdW": -2.5, "BEEF-vdW": -1.67}], "agreement": {"margin": 0.1, "all methods": {"on_each_member's_sign": {"agree": 3, "disagree": 0}, "on_each_pair's_order": {"agree": 3, "disagree": 0}}, "r²SCAN+rVV10 against rev-vdW-DF2": {"on_each_member's_sign": {"agree": 3, "disagree": 0}, "on_each_pair's_order": {"agree": 3, "disagree": 0}, "mean_difference": -0.33, "mean_absolute_difference_as_percent_of_the_mean_size": 11.4, "mean_absolute_difference_in_changes_between_members_as_percent_of_their_mean_size": 12.1}, "optB88-vdW against rev-vdW-DF2": {"on_each_member's_sign": {"agree": 3, "disagree": 0}, "on_each_pair's_order": {"agree": 3, "disagree": 0}, "mean_difference": -0.287, "mean_absolute_difference_as_percent_of_the_mean_size": 9.9, "mean_absolute_difference_in_changes_between_members_as_percent_of_their_mean_size": 9.2}, "BEEF-vdW against rev-vdW-DF2": {"on_each_member's_sign": {"agree": 3, "disagree": 0}, "on_each_pair's_order": {"agree": 3, "disagree": 0}, "mean_difference": 0.527, "mean_absolute_difference_as_percent_of_the_mean_size": 18.1, "mean_absolute_difference_in_changes_between_members_as_percent_of_their_mean_size": 11.3}}}, {"quantity": "the change of work function, in eV", "methods_and_checks": ["Plane-wave PAW DFT in VASP 6.6.1, at 0 K with no vibrations. rev-vdW-DF2 relaxed the structures, and r²SCAN+rVV10, optB88-vdW and BEEF-vdW are single points on those. These calculations missed our marks against measured monolayers, as their changes of work function are off by 69 to 87%, mostly too negative, and their energies are unchecked. A second, harder search of 55 random layers found a packing over 0.1 eV lower for 3 of them, by up to 0.3 eV (16%). It moved their changes of work function, which depend strongly on the packing, by about 0.14 eV (12%) on average, and by up to 1.6 eV."], "members": [{"member": "R–COOH → RCOO* + H*", "rev-vdW-DF2": -1.11, "r²SCAN+rVV10": -1.09, "optB88-vdW": -1.11, "BEEF-vdW": -1.04}, {"member": "R–PO(OH)₂ → RPO₃H* + H*", "note": "Protons moved as it relaxed. In each cell the molecules have given 2 to the face, where by the equation they give 1. The values are of the relaxed structure.", "rev-vdW-DF2": -1.28, "r²SCAN+rVV10": -1.23, "optB88-vdW": -1.28, "BEEF-vdW": -1.16}, {"member": "R–SH → RS* + H*", "rev-vdW-DF2": -0.53, "r²SCAN+rVV10": -0.48, "optB88-vdW": -0.52, "BEEF-vdW": -0.45}], "agreement": {"margin": 0.3, "all methods": {"on_each_member's_sign": {"agree": 3, "disagree": 0}, "on_each_pair's_order": {"agree": 2, "disagree": 0, "too_close_to_tell": 1}}, "r²SCAN+rVV10 against rev-vdW-DF2": {"on_each_member's_sign": {"agree": 3, "disagree": 0}, "on_each_pair's_order": {"agree": 2, "disagree": 0, "too_close_to_tell": 1}, "mean_difference": 0.04, "mean_absolute_difference_as_percent_of_the_mean_size": 4.1, "mean_absolute_difference_in_changes_between_members_as_percent_of_their_mean_size": 4.0}, "optB88-vdW against rev-vdW-DF2": {"on_each_member's_sign": {"agree": 3, "disagree": 0}, "on_each_pair's_order": {"agree": 2, "disagree": 0, "too_close_to_tell": 1}, "mean_difference": 0.00333, "mean_absolute_difference_as_percent_of_the_mean_size": 0.3, "mean_absolute_difference_in_changes_between_members_as_percent_of_their_mean_size": 1.3}, "BEEF-vdW against rev-vdW-DF2": {"on_each_member's_sign": {"agree": 3, "disagree": 0}, "on_each_pair's_order": {"agree": 2, "disagree": 0, "too_close_to_tell": 1}, "mean_difference": 0.09, "mean_absolute_difference_as_percent_of_the_mean_size": 9.2, "mean_absolute_difference_in_changes_between_members_as_percent_of_their_mean_size": 6.7}}}]}